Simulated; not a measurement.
{"material": "amorphous Si₈₉Mg₁₁ oxide", "family": "silicate, aluminate and oxynitride glasses", "design": {"Al": 0, "Mg": 11, "Sr": 0, "La": 0, "Y": 0, "Sc": 0, "Ta": 0, "Ti": 0, "nitrogen": 0}, "nominal_atomic_percent": {"Si": 30.8, "Mg": 3.81, "O": 65.4}, "method": "One small cell of this glass, which a learned potential quenched from the melt. r²SCAN in the DFT code relaxed the atoms without spin, in a cell whose volume the potential had set, and HSE06 was run on the result. A gap lies between a cell's highest filled and lowest empty levels at Γ, so tail and defect states count. The formation energy is from the elements' crystals and O₂ and N₂ molecules, with no correction. The quench is many orders of magnitude faster than any real melt's, and the glass has no hydrogen or pores, so a deposited film may be denser or lighter. This composition may crystallise or unmix when it is really melted.", "check_against_measurements": "None of these values has been checked against measurements.", "atoms_in_the_cell": {"Mg": 3, "O": 53, "Si": 25}, "shows_crystalline_order": false, "formation_energy_ev_per_atom": -2.917, "r2scan_gap_ev": 5.138, "hse06_gap_ev": 6.228, "relaxation": {"converged": true, "steps": 5, "energy_change_ev": -0.07, "largest_force_left_ev_per_angstrom": 0.066}, "structure_from_the_learned_potential": {"cubic_cell_side_angstrom": 10.644, "positions_angstrom": {"Mg": [[0.999, 9.273, 5.241], [1.746, 2.071, 5.283], [9.102, 8.921, 5.291]], "O": [[10.634, 5.042, 3.798], [5.015, 2.097, 5.916], [2.689, 2.064, 3.669], [6.902, 3.585, 10.014], [2.632, 5.355, 1.366], [0.564, 6.857, 1.968], [1.495, 6.689, 10.053], [6.08, 1.094, 3.747], [2.335, 4.225, 9.69], [3.126, 8.446, 3.413], [10.09, 10.428, 4.367], [8.099, 5.602, 8.205], [6.797, 4.721, 1.791], [3.709, 4.311, 6.403], [1.905, 0.223, 5.907], [3.033, 8.388, 5.922], [7.267, 10.126, 2.052], [10.426, 5.111, 9.106], [7.264, 3.42, 7.298], [9.375, 0.94, 7.521], [9.135, 7.582, 9.286], [9.142, 4.54, 5.917], [8.755, 6.374, 2.787], [2.35, 2.583, 1.09], [4.946, 9.23, 1.438], [6.704, 5.732, 6.071], [1.209, 0.281, 8.442], [1.87, 5.81, 7.579], [2.793, 2.059, 7.304], [4.942, 3.028, 8.405], [6.774, 7.383, 1.562], [0.504, 1.252, 2.407], [10.365, 2.45, 4.631], [6.939, 1.28, 8.645], [5.02, 7.056, 4.624], [7.723, 9.54, 7.922], [4.6, 3.802, 0.597], [7.417, 8.156, 5.254], [7.162, 9.091, 10.365], [10.422, 9.246, 6.871], [9.693, 9.976, 9.49], [1.18, 4.015, 5.83], [2.532, 6.136, 4.921], [8.545, 5.723, 0.249], [6.498, 2.063, 1.42], [8.579, 1.538, 2.949], [2.787, 0.017, 1.897], [7.222, 0.67, 6.045], [2.673, 8.118, 1.001], [4.924, 10.143, 5.481], [5.371, 8.003, 6.988], [3.684, 10.131, 7.79], [10.499, 7.706, 4.415]], "Si": [[7.109, 1.035, 2.513], [10.022, 1.168, 3.573], [2.136, 1.487, 2.301], [6.227, 7.264, 5.736], [3.408, 9.174, 1.952], [7.811, 0.486, 7.532], [10.373, 4.054, 5.02], [2.415, 0.461, 7.408], [4.17, 2.898, 7.013], [10.292, 6.57, 3.29], [6.541, 2.855, 8.633], [1.839, 6.747, 0.989], [7.816, 4.857, 6.824], [8.393, 9.001, 9.328], [9.078, 5.986, 9.405], [4.308, 9.175, 6.626], [5.798, 0.838, 5.288], [6.525, 8.946, 1.213], [7.716, 6.059, 1.606], [2.988, 3.967, 0.545], [6.179, 3.546, 0.839], [10.378, 10.369, 8.039], [3.469, 7.436, 4.633], [2.341, 5.137, 6.19], [1.381, 5.413, 9.085]]}}, "structure_relaxed_by_dft": {"cubic_cell_side_angstrom": 10.644, "positions_angstrom": {"Mg": [[0.981, 9.258, 5.25], [1.751, 2.063, 5.285], [9.093, 8.905, 5.299]], "O": [[10.638, 5.033, 3.786], [5.015, 2.081, 5.931], [2.703, 2.072, 3.688], [6.889, 3.579, 10.012], [2.633, 5.367, 1.369], [0.58, 6.865, 1.982], [1.475, 6.704, 10.064], [6.063, 1.107, 3.744], [2.316, 4.234, 9.717], [3.118, 8.42, 3.414], [10.065, 10.422, 4.38], [8.095, 5.61, 8.187], [6.8, 4.752, 1.772], [3.682, 4.278, 6.417], [1.886, 0.21, 5.896], [3.047, 8.376, 5.922], [7.273, 10.157, 2.053], [10.423, 5.138, 9.086], [7.239, 3.427, 7.285], [9.393, 0.919, 7.485], [9.109, 7.606, 9.25], [9.13, 4.534, 5.899], [8.761, 6.386, 2.795], [2.362, 2.587, 1.12], [4.958, 9.229, 1.475], [6.703, 5.732, 6.053], [1.214, 0.256, 8.454], [1.875, 5.8, 7.594], [2.787, 2.025, 7.301], [4.94, 3.011, 8.415], [6.803, 7.413, 1.576], [0.52, 1.233, 2.435], [10.383, 2.441, 4.628], [6.96, 1.294, 8.624], [5.014, 7.04, 4.609], [7.718, 9.554, 7.906], [4.597, 3.819, 0.605], [7.406, 8.145, 5.176], [7.158, 9.122, 10.373], [10.423, 9.221, 6.885], [9.669, 9.996, 9.486], [1.161, 4.013, 5.84], [2.53, 6.119, 4.939], [8.552, 5.754, 0.237], [6.491, 2.096, 1.439], [8.577, 1.561, 2.962], [2.803, 0.016, 1.956], [7.239, 0.661, 6.02], [2.69, 8.128, 0.985], [4.938, 10.134, 5.478], [5.399, 7.999, 6.964], [3.686, 10.109, 7.775], [10.503, 7.69, 4.424]], "Si": [[7.108, 1.061, 2.52], [10.016, 1.152, 3.573], [2.146, 1.495, 2.33], [6.236, 7.26, 5.701], [3.415, 9.173, 1.962], [7.826, 0.493, 7.511], [10.367, 4.038, 4.999], [2.408, 0.418, 7.397], [4.156, 2.866, 7.03], [10.302, 6.566, 3.291], [6.539, 2.853, 8.626], [1.848, 6.758, 0.994], [7.815, 4.854, 6.808], [8.373, 9.028, 9.319], [9.076, 6.008, 9.385], [4.327, 9.161, 6.618], [5.806, 0.834, 5.286], [6.537, 8.968, 1.225], [7.733, 6.083, 1.598], [2.981, 3.972, 0.57], [6.176, 3.57, 0.84], [10.381, 10.35, 8.043], [3.465, 7.425, 4.638], [2.325, 5.122, 6.203], [1.378, 5.423, 9.103]]}}, "run_times": ["a learned potential's quench at 7 K/ps in LAMMPS, 4 melts to a run, 4 runs (399 to 401 atoms): 3,807 to 4,211 s each on 4 vCPUs (AMD EPYC).", "a learned potential's quench of 6 small cells in LAMMPS (81 atoms): 192 s on 4 vCPUs (Intel Xeon).", "r²SCAN relaxation, 6 runs (81 atoms): 17 to 93 s each on 16 vCPUs (AMD EPYC, Intel Xeon).", "r²SCAN single point, 6 runs (81 atoms): 7 to 23 s each on 16 vCPUs (Intel Xeon).", "HSE06 single point, 6 runs (81 atoms): 14 to 40 s each on 16 vCPUs (AMD EPYC, Intel Xeon)."]}